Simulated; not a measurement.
{"formula": "Sr2Sb2O2Te3", "space_group": "C2/m", "property": "Seebeck coefficient against doping and temperature", "of": {"carriers": "holes"}, "method": {"name": "Boltzmann equation at a constant relaxation time, on r²SCAN's bands with spin–orbit coupling and without rVV10", "program": "The DFT code and BoltzTraP2 26.3.1", "known_error": "In our tests on 18 doped crystals with gaps under 1 eV in r²SCAN, it missed 76 measured coefficients by 24 μV/K in the median, and nine in ten by under 100. Our checks add no k-points between the lines that a note describes, so a value can occasionally be off by several times what they show, above all where many bands cross near an edge, as in a supercell."}, "notes": ["The undoped values hang on the gap, and the coefficient above all on the assumption that electrons and holes have the same relaxation time. At 300 K they hold only for a perfect crystal, since a real one's defects can outnumber so few carriers.", "Each mass is that of one parabolic band with as many holes and the same conductivity or Seebeck coefficient. Those are of the holes alone, and count the undoped crystal's own among them.", "The values without an axis are for grains of all orientations side by side. In so low a symmetry the axes are the conductivity's principal ones, which are found anew at each doping and temperature.", "While one sign of carrier conducts, the coefficient depends on how the relaxation time changes with energy, and not on its length. The second set of values has scattering in proportion to the density of states, which in doped crystals missed measurements by more, nearly always falling short, and sometimes had the wrong sign.", "Doping only moves the Fermi level in the static crystal's bands, which is crude at 10²¹ per cm³. Phonon drag and polarons are left out, and whether the crystal can be so doped or so heated isn't calculated.", "The remaining notes are on the crystal's structure and ground state.", "Without spin–orbit coupling, a narrow gap in r²SCAN+rVV10 of a compound of Sb, Te, Hg or Tl can be too wide as well as too narrow."], "caution": "Some of these results are doubtful; see the notes after them.", "structure": {"cell": {"a": 13.977, "b": 4.225, "c": 9.596, "beta": 121.16}, "sites": [["Sr", "4i", 0.1167, 0, 0.4064], ["Sb", "4i", 0.3103, 0, 0.8535], ["O", "4i", 0.3122, 0, 0.6483], ["Te", "2a", 0, 0, 0], ["Te", "4i", 0.3706, 0, 0.2849]], "relaxed_in": "r²SCAN+rVV10", "starting_structure": "a guess, made by putting other elements into another crystal's structure, and relaxing or resizing it with learned potentials"}, "values": {"net_doping_per_cm3": [1e+18, 1e+19, 1e+20, 1e+21], "seebeck_coefficient_microvolt_per_K": {"300 K": [334, 161, 77, null], "600 K": [null, 263, 138, null], "900 K": [null, null, 183, null]}, "seebeck_coefficient_with_scattering_by_density_of_states_microvolt_per_K": {"300 K": [275, 100, 28, null], "600 K": [261, 177, 57, null], "900 K": [175, 178, 91, null]}, "seebeck_coefficient_by_axis_microvolt_per_K": {"best conducting": {"300 K": [331, 158, 76, null], "600 K": [null, 256, 136, null], "900 K": [null, null, 179, null]}, "second": {"300 K": [340, 166, 79, null], "600 K": [161, 272, 142, null], "900 K": [54, 169, 188, null]}, "third": {"300 K": [null, null, 74, null], "600 K": [null, null, 133, null], "900 K": [null, null, 180, null]}}, "conductivity_over_relaxation_time_1e18_per_ohm_m_s": {"300 K": [0.12, 1.2, 11, null], "600 K": [0.33, 1.1, 10, null], "900 K": [1.7, 2.0, 9.8, null]}, "conductivity_over_relaxation_time_by_axis_1e18_per_ohm_m_s": {"best conducting": {"300 K": [0.2, 1.9, 16, null], "600 K": [0.57, 1.8, 16, null], "900 K": [2.9, 3.3, 15, null]}, "second": {"300 K": [0.14, 1.3, 13, null], "600 K": [0.37, 1.3, 12, null], "900 K": [1.9, 2.3, 12, null]}, "third": {"300 K": [null, null, 2.6, null], "600 K": [null, null, 2.5, null], "900 K": [null, null, 2.3, null]}}, "undoped_seebeck_coefficient_microvolt_per_K": {"300 K": 41, "600 K": null, "900 K": null}, "undoped_seebeck_coefficient_with_scattering_by_density_of_states_microvolt_per_K": {"300 K": 513, "600 K": 253, "900 K": 172}, "undoped_seebeck_coefficient_by_axis_microvolt_per_K": {"best conducting": {"300 K": null, "600 K": null, "900 K": null}, "second": {"300 K": null, "600 K": 52, "900 K": 37}, "third": {"300 K": null, "600 K": null, "900 K": null}}, "undoped_conductivity_over_relaxation_time_1e18_per_ohm_m_s": {"300 K": 0.0045, "600 K": 0.3, "900 K": 1.7}, "undoped_conductivity_over_relaxation_time_by_axis_1e18_per_ohm_m_s": {"best conducting": {"300 K": 0.0082, "600 K": 0.54, "900 K": 2.9}, "second": {"300 K": 0.0046, "600 K": 0.33, "900 K": 1.9}, "third": {"300 K": null, "600 K": null, "900 K": null}}, "undoped_carriers_of_each_sign_per_cm3": {"300 K": 2.2e+16, "600 K": 1.6e+18, "900 K": 9.5e+18}, "fermi_level_below_the_valence_band_top_eV": {"300 K": [-0.03, 0.05, 0.2, null], "600 K": [-0.09, 0.0, 0.18, null], "900 K": [-0.08, -0.04, 0.14, null]}, "conductivity_mass_in_electron_masses": {"300 K": [0.23, 0.24, 0.27, null], "600 K": [0.25, 0.26, 0.27, null], "900 K": [0.27, 0.28, 0.29, null]}, "seebeck_mass_in_electron_masses": {"300 K": [0.29, 0.31, 0.58, null], "600 K": [null, 0.43, 0.59, null], "900 K": [null, null, 0.62, null]}, "highest_power_factor_over_relaxation_time_1e10_W_per_m_K2_s": {"300 K": 6.4, "600 K": null, "900 K": null}, "doping_at_that_power_factor_per_cm3": {"300 K": 1e+20, "600 K": null, "900 K": null}, "seebeck_coefficient_at_that_power_factor_microvolt_per_K": {"300 K": 70, "600 K": null, "900 K": null}, "with_a_coefficient_of_at_least_100_microvolt_per_K": {"highest_power_factor_over_relaxation_time_1e10_W_per_m_K2_s": {"300 K": 4.9}, "doping_at_that_power_factor_per_cm3": {"300 K": 4e+19}, "seebeck_coefficient_at_that_power_factor_microvolt_per_K": {"300 K": 100}}, "gap_of_these_bands_eV": 0.33}, "ground_state": {"method": "r²SCAN+rVV10", "program": "dft", "energy_above_hull_meV_per_atom": 0, "magnetic_order": "none"}, "notes_on_the_results": {"notes": ["The undoped crystal's own electrons and holes change the coefficient by 10 μV/K or more up to 10¹⁹ per cm³ at 600 K and up to 10¹⁹ at 900 K, and the second set's often at heavier doping and lower temperature too. Those values hang on the gap, and on giving electrons and holes the same relaxation time. r²SCAN usually makes a gap too narrow. HSE06 gives these bands a gap of 0.53 eV.", "The bands have a gap of 0.33 eV, against a gap of 0.38 eV without spin–orbit coupling.", "Within 0.3 eV of their top, the valence bands have maxima at the zone-boundary point k = (1, 0, 0) (one valley) and at a point near k = (0, 0.23, 0.5) (2 valleys, 0.14 eV lower). Here k is in the reciprocal axes of the conventional cell. Valleys with a barrier of under 15 meV between them count as one. Where two bands cross, the interpolation can make the crossing look like a valley.", "The sums count the calculated bands' states within 1.2 eV of the band edges, with BoltzTraP2's limit on the Fermi function's argument (fd._FD_XMAX) set to 60. For the second set, our script finds the mean squared velocity at each energy in bins of 0.005 meV, on up to eight randomly shifted k-meshes.", "BoltzTraP2 interpolated the bands from 6,821 k-points that symmetry leaves distinct, and misses further points near the edges by about 1 meV. The crystal's lattice planes lie up to 8.2 Å apart, so each k-point near a band edge was put on a line of 16 across the zone, at right angles to those planes. As a check, the sums were repeated with lines of half as many, and with a Fourier series that is smoother from one line to the next, each time with other random shifts. That changes the given tables of Seebeck coefficients and conductivities by 5% or less, with a coefficient's size taken as at least 86 μV/K and at most 500. Any that it changes by over 5%, or doesn't give, is null, as is an axis's coefficient wherever its conductivity is. So is any mass or power factor that rests on one, or itself changes by over 10%, or whose best doping isn't settled.", "A Seebeck coefficient is also null where the Fermi level would lie over 0.5 eV beyond the gap, which wasn't calculated.", "The highest power factor is sought among the dopings of 10¹⁷ to 10²¹ per cm³ that give the coefficient the carriers' own sign, and leave the Fermi level within 0.5 eV of the gap. At 300 K its coefficient is under 100 μV/K in size, so the carriers' own conduction of heat would leave a poor thermoelectric."]}, "run_times": {"this_property": ["r²SCAN single point, 2 runs (9 atoms): 10 s (48 k-points) and 15 s (189 k-points) on 4 vCPUs (AMD EPYC).", "r²SCAN single point with band energies (9 atoms, 108 k-points, bands at 180 k-points): 12 s on 16 vCPUs (AMD EPYC).", "r²SCAN single point with band energies, 2 runs (9 atoms, 108 k-points): 16 s (bands at 39 k-points) and 16 s (bands at 15 k-points) on 4 vCPUs (AMD EPYC).", "r²SCAN+SOC single point with band energies, 4 runs (9 atoms, 81 k-points): from 16 s (bands at 14 k-points) to 71 s (bands at 304 k-points) on 16 vCPUs, summing to 3.0 min.", "r²SCAN+SOC single point with band energies, 25 runs (9 atoms, 81 k-points, bands at 249 k-points): 49 s to 1.7 min each on 16 vCPUs (Intel Xeon), summing to 30 min.", "BoltzTraP2, band interpolation and Boltzmann transport (9 atoms, 4 bands, 6,821 irreducible k-points): 10 min on 32 vCPUs (AMD EPYC).", "BoltzTraP2, band interpolation and Boltzmann transport, 2 runs (9 atoms, 4 bands): 3.2 min (3,417 irreducible k-points) and 7.1 min (6,821 irreducible k-points) on 16 vCPUs (AMD EPYC).", "BoltzTraP2, band interpolation and search for valleys (9 atoms, 4 bands, 602 irreducible k-points): 20 s on 4 vCPUs (Intel Xeon).", "Together these used 17 vCPU-hours."]}}